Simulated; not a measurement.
{"formula": "BaAl4As2O12", "space_group": "I4/m", "property": "phonon spectrum", "method": {"name": "harmonic phonons by finite displacements in r²SCAN", "program": "The DFT code for the forces and phonopy 4.13 for the interpolation, with our own scripts for the force constants and sums", "known_error": "In our tests of r²SCAN on insulators without moments, the highest optical frequency at Γ, without any longitudinal shift, was typically 1.3% from the measured one (91 crystals) and the entropy at 298 K 1.2% (62), with nine in ten within about 6 and 4%, but one soft polar mode was 30% too low."}, "notes": ["The force constants are from frozen waves at 4 distinct wavevectors, on a superlattice that is at least 16 Å across.", "The LO–TO splitting is from Born charges and ε∞ found by perturbation theory with r²SCAN.", "The optical frequencies at Γ are without the shift of the longitudinal modes.", "The sums over the modes are given whether or not the crystal survives to each temperature, and leave out anharmonicity and thermal expansion.", "An instability between the calculated wavevectors could be missed, as could a weak one to a uniform strain.", "The Debye temperature is that of a Debye spectrum with the same mean frequency, and can lie far from the usual one, which rests on the sound waves.", "The dispersion's lines are in the reciprocal axes of the conventional cell, and run from Γ up to the wave that doubles the primitive cell. A point with * is interpolated, which is least sure for the lowest branches, and can make a real mode imaginary. At ζ = 0 the longitudinal modes have their shift for that direction. Only the lowest and the highest modes are listed, and … stands for the rest.", "Wavevectors q are in the reciprocal axes of the conventional cell.", "The remaining notes are on the crystal's structure and ground state.", "The gap in r²SCAN is typically 20 to 30% too narrow, by our tests."], "structure": {"cell": {"a": 9.646, "c": 8.463}, "sites": [["Ba", "4e", 0, 0, 0.2157], ["Al", "16i", 0.1499, 0.337, 0.1653], ["As", "8h", 0.1672, 0.6505, 0], ["O", "8h", 0.1565, 0.1989, 0], ["O", "8h", 0.1613, 0.4641, 0], ["O", "16i", 0.0429, 0.6681, 0.1625], ["O", "16i", 0.153, 0.2049, 0.3387]], "relaxed_in": "r²SCAN", "starting_structure": "a guess, made by putting other elements into another crystal's structure, and relaxing or resizing it with learned potentials"}, "values": {"has_imaginary_modes": false, "highest_frequency_cm-1": 876, "optical_frequencies_at_gamma_cm-1": [70, 95, 95, 105, 113, 113, 171, 197, 199, 211, 218, 218, 223, 232, 237, 237, 239, 252, 262, 263, 276, 276, 290, 290, 295, 326, 332, 332, 346, 346, 353, 364, 364, 365, 379, 381, 381, 400, 400, 402, 408, 412, 419, 419, 421, 427, 442, 442, 447, 453, 457, 457, 464, 468, 470, 474, 474, 481, 489, 490, 490, 504, 511, 517, 523, 525, 525, 529, 534, 540, 552, 552, 552, 557, 557, 577, 583, 588, 588, 603, 603, 612, 614, 617, 617, 620, 629, 639, 651, 662, 662, 668, 668, 681, 686, 686, 686, 719, 722, 731, 740, 754, 769, 780, 780, 782, 792, 792, 803, 803, 852], "highest_longitudinal_frequency_at_gamma_cm-1": 869, "frequencies_at_zone_boundary_cm-1": {"q = (1/2, 1/2, 0)": [61, 82, 84, 87, 96, 104, 110, 116, 151, 170, 180, 187, 200, 202, 212, 217, 225, 237, 241, 251, 255, 262, 267, 279, 289, 306, 315, 324, 326, 329, 335, 344, 345, 346, 356, 363, 369, 375, 377, 378, 390, 396, 400, 403, 408, 413, 415, 419, 438, 439, 440, 445, 449, 457, 457, 458, 460, 473, 474, 476, 481, 492, 500, 501, 508, 514, 524, 526, 530, 532, 535, 543, 550, 551, 555, 557, 573, 575, 584, 586, 591, 595, 599, 602, 611, 612, 620, 625, 635, 641, 646, 648, 650, 658, 658, 663, 679, 709, 714, 717, 722, 722, 732, 749, 753, 765, 773, 777, 787, 793, 798, 803, 838, 876], "q = (0, 0, 1)": [62, 86, 86, 104, 104, 107, 123, 137, 153, 153, 191, 191, 199, 213, 215, 215, 242, 254, 259, 259, 267, 268, 284, 291, 291, 295, 305, 305, 313, 324, 330, 334, 347, 347, 351, 351, 360, 360, 360, 388, 388, 392, 404, 404, 410, 411, 427, 430, 430, 445, 446, 446, 451, 453, 463, 468, 482, 482, 486, 486, 488, 492, 498, 498, 504, 504, 514, 527, 527, 530, 530, 540, 544, 557, 557, 558, 571, 573, 573, 577, 584, 601, 601, 601, 604, 612, 612, 622, 628, 635, 635, 640, 664, 664, 673, 673, 678, 681, 715, 715, 715, 740, 751, 768, 771, 771, 775, 775, 781, 789, 803, 810, 836, 836], "q = (1/2, 0, 1/2)": [72, 82, 93, 95, 99, 100, 138, 138, 147, 148, 180, 184, 208, 212, 221, 227, 231, 236, 252, 255, 268, 274, 281, 294, 302, 306, 309, 310, 324, 328, 335, 337, 346, 350, 351, 356, 358, 361, 366, 367, 374, 376, 389, 393, 407, 416, 420, 422, 428, 431, 436, 447, 449, 452, 460, 463, 464, 468, 470, 476, 492, 492, 497, 504, 508, 518, 519, 528, 528, 534, 536, 537, 547, 549, 560, 564, 573, 576, 578, 590, 592, 593, 607, 609, 621, 624, 632, 634, 639, 640, 650, 651, 660, 662, 668, 670, 681, 689, 699, 702, 722, 725, 750, 751, 754, 759, 765, 767, 791, 793, 818, 828, 829, 832]}, "dispersion_cm-1": {"(ζ, 0, 0)": {"ζ = 0": [0, 0, 0, 70, 95, 95, 105, 113, 131, 171, 197, 199, 211, 218, 218, 223, 232, 237, 237, "…", 792, 796, 803, 852, 869], "ζ = 1/2*": [58, 71, 87, 91, 102, 103, 105, 114, 137, 170, 172, 194, 200, 205, 224, "…", 792, 800, 804, 846, 858], "ζ = 1": [62, 86, 86, 104, 104, 107, 123, 137, 153, 153, 191, 191, 199, 213, 215, 215, 242, 254, 259, 259, 267, "…", 781, 789, 803, 810, 836, 836]}, "(ζ, ζ, 0)": {"ζ = 0": [0, 0, 0, 70, 95, 95, 105, 113, 131, 171, 197, 199, 211, 218, 218, 223, 232, 237, 237, "…", 792, 796, 803, 852, 869], "ζ = 1/4*": [39, 51, 78, 90, 94, 96, 106, 108, 131, 180, 185, 187, 203, 214, 216, "…", 793, 797, 803, 844, 874], "ζ = 1/2": [61, 82, 84, 87, 96, 104, 110, 116, 151, 170, 180, 187, 200, 202, 212, "…", 793, 798, 803, 838, 876]}, "(0, 0, ζ)": {"ζ = 0": [0, 0, 0, 77, 95, 95, 105, 113, 113, 171, 197, 199, 211, 218, 218, 223, 232, 237, 237, 239, 252, "…", 782, 792, 792, 803, 803, 817, 852], "ζ = 1/2*": [75, 75, 76, 99, 100, 100, 132, 132, 149, 170, 194, 194, 194, 205, 208, 215, 249, 249, 259, 261, "…", 789, 789, 798, 809, 822, 822, 833], "ζ = 1": [62, 86, 86, 104, 104, 107, 123, 137, 153, 153, 191, 191, 199, 213, 215, 215, 242, 254, 259, 259, 267, "…", 781, 789, 803, 810, 836, 836]}}, "density_of_states": {"bin_width_cm-1": 50, "percent_of_modes": [0, 4, 3, 4, 5, 6, 7, 8, 8, 9, 9, 8, 8, 6, 5, 6, 3, 0]}, "mean_frequency_cm-1": 465, "mean_frequency_by_element_cm-1": {"Ba": 98, "Al": 436, "As": 330, "O": 527}, "debye_temperature_of_the_mean_frequency_K": 892, "widest_gap_cm-1": 0, "zero_point_energy_meV_per_atom": 86.4, "vibrational_free_energy_meV_per_atom": {"50 K": 86, "100 K": 86, "200 K": 81, "298 K": 70, "600 K": 6, "1000 K": -132}, "vibrational_entropy_J_per_K_mol_atoms": {"50 K": 0.6, "100 K": 2.3, "200 K": 7.5, "298 K": 13.1, "600 K": 26.9, "1000 K": 38.7}, "isochoric_heat_capacity_J_per_K_mol_atoms": {"50 K": 1.3, "100 K": 4.2, "200 K": 11.5, "298 K": 16.5, "600 K": 22.2, "1000 K": 23.9}, "isochoric_specific_heat_at_298_K_J_per_g_K": 0.533, "mean_on_site_force_constant_N_per_m": {"Ba": 94, "Al": 341, "As": 613, "O": 291}, "rms_displacement_along_one_axis_at_298_K_Å": {"Ba": 0.083, "Al": 0.057, "As": 0.049, "O": 0.064}, "rms_displacement_along_one_axis_at_0_K_Å": {"Ba": 0.037, "Al": 0.041, "As": 0.03, "O": 0.049}, "rms_displacement_by_axis_at_298_K_Å": {"Ba": {"c": 0.092, "perpendicular to c": 0.079}, "Al": {"c": 0.052, "perpendicular to c": 0.059}, "As": {"c": 0.044, "perpendicular to c": 0.051}, "O": {"c": 0.058, "perpendicular to c": 0.066}}}, "ground_state": {"method": "r²SCAN", "program": "dft", "energy_above_hull_meV_per_atom": 0, "magnetic_order": "none"}, "notes_on_the_results": {"notes": ["The zone's boundary is listed only where a wave doubles the cell. The softest mode there has 99% of its kinetic energy on Ba, and moves the atoms mostly along c. Ba moves furthest.", "The spectrum has no gap wider than 6 cm⁻¹."]}, "run_times": {"this_property": ["r²SCAN single point (38 atoms, 32 k-points): 24 s on 4 vCPUs (AMD EPYC).", "r²SCAN single point, 138 runs: from 12 s (38 atoms, 32 k-points) to 29 s (76 atoms, 16 k-points) on 16 vCPUs, summing to 47 min.", "r²SCAN DFPT permittivity and Born charges with their ground state (38 atoms, 3×3×3 k-mesh, further k-points of its own for the field's response): 19 s on 16 vCPUs (AMD EPYC).", "phonopy, phonon spectrum and thermal properties from given force constants (38 atoms): 25 s on 4 vCPUs (AMD EPYC).", "phonopy, phonon density of states from given force constants (38 atoms): 12 s on 4 vCPUs (AMD EPYC).", "phonopy, phonon dispersion from given force constants (38 atoms): 2 s on 4 vCPUs (AMD EPYC).", "Together these used 13 vCPU-hours."]}}